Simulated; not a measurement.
{"formula": "Ca5Rh2Bi", "space_group": "I4/mcm", "property": "orbital make-up of the electronic states", "method": {"name": "r²SCAN, with Löwdin's projections of the states", "program": "our DFT code", "known_error": "In our tests on 61 crystals, our DFT code and VASP agreed within 0.05 eV on a centre and 1 point on a share nine times in ten, but another choice of orbitals often changes a share by 10 to 60% of itself, and typically moves a centre by 0.1 eV, or by 0.3 for an early metal's d and 0.7 for a metal's p."}, "notes": ["Our DFT code projects the states on free atoms' orbitals, made orthogonal by Löwdin's method, and our own script averages over energy, so counts and shares are approximate.", "A shell's centre is the mean energy of the middle 80% of its filled states, over all its element's atoms, and its marks are the means around their 10% and 90% points. Its count includes its share of the bonds, so a formally empty shell has one too.", "Energies are from the Fermi level, and states are counted down to −12 eV, or −17 for Bi 6s and Bi 6p. A shell may have gaps between its marks, so its centre is a mean and needn't be a level. Weight in a distant band can pull a mark far out, and the centre too.", "Densities of states are of both spins, and are converged to about 5%, except beside narrow peaks and in dips. Those at the Fermi level are averaged over about 0.1 eV, so beside a steep edge they take in its tail.", "The empty d shell of Ca is projected on for the shares, and not for the counts.", "The d shell of Ca is wide enough to take in part of the neighbours' states, so its weight at the Fermi level can be too high.", "These states are calculated without spin–orbit coupling, which would split Bi 6p."], "caution": "Some of these results are doubtful; see the notes after them.", "values": {"filled_shells": {"Rh 4d": {"electrons_per_atom": 9.0, "centre_eV": -1.78, "lower_mark_eV": -2.7, "upper_mark_eV": -0.9}, "Bi 6s": {"electrons_per_atom": 1.9, "centre_eV": -10.99, "lower_mark_eV": -11.1, "upper_mark_eV": -9.4}, "Bi 6p": {"electrons_per_atom": 4.8, "centre_eV": -2.45, "lower_mark_eV": -3.4, "upper_mark_eV": -1.3}}, "states_at_the_fermi_level_per_eV_per_atom": 0.45, "mean_states_per_eV_per_atom_in_ranges_from_the_fermi_level": {"−1.5 to 0 eV": 0.77, "−0.3 to 0 eV": 0.33, "0 to 0.3 eV": 0.44, "0 to 1.5 eV": 0.61}, "shares_at_the_fermi_level_percent": {"Ca 3d": 39, "Rh 4d": 13, "Bi 6p": 7, "Bi 6s": 1, "the rest": 40}, "states_at_the_fermi_level_per_eV_per_atom_of_its_element": {"Ca 3d": 0.29, "Rh 4d": 0.24, "Bi 6s": 0.035, "Bi 6p": 0.25}}, "structure": {"cell": {"a": 7.746, "c": 14.713}, "sites": [["Ca", "4c", 0, 0, 0], ["Ca", "16l", 0.1713, 0.6713, 0.1293], ["Rh", "8h", 0.3796, 0.8796, 0], ["Bi", "4a", 0, 0, 0.25]], "relaxed_in": "r²SCAN", "starting_structure": "a guess, made by putting other elements into another crystal's structure, and relaxing or resizing it with learned potentials"}, "ground_state": {"method": "r²SCAN", "program": "our DFT code", "energy_above_hull_meV_per_atom": 0, "magnetic_order": "ferromagnetic", "kind_of_order_is_decided_in_this_method": false}, "notes_on_the_results": {"notes": ["Within 1.5 eV of the Fermi level the density of states, per eV and atom and averaged over about 0.1 eV, is highest (2.08) at the lower end of that range. Within 1.5 eV of the Fermi level it is lowest (0.28) at −0.20 eV.", "The rest of the states lies in shells that aren't named, such as most elements' outer s, or in no orbital, as between the atoms. At the Fermi level it is so large that the named shells are a poor description. Most metals' empty p shells aren't projected on, so their neighbours' counts and shares take in part of that weight.", "The remaining notes are on the crystal's structure and ground state.", "The magnetic order is undecided, since no order with opposed spins was tried. DFT often gives a metal weak moments that the real one lacks, so this one's may not be real."]}, "run_times": {"this_property": ["Our DFT code, r²SCAN single point with density of states, 4 runs (16 atoms, 10×10×10 k-mesh for the density of states, spin-polarised): from 99 s (5×5×5 k-mesh) to 3.2 min (8×8×8 k-mesh) on 16 vCPUs (AMD EPYC), summing to 9.9 min.", "Of these, the runs added for the analysis of the shells (methods run: r²SCAN) used 78 vCPU-minutes.", "Of these, the runs added for the analysis of the Fermi level (methods run: r²SCAN) used 81 vCPU-minutes.", "A calculation may also rest on runs that weren't added for it."]}}